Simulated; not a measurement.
{"formula": "K2AgNbTe4", "space_group": "Fddd", "property": "Bader charges", "method": {"name": "r²SCAN+rVV10, with Bader's analysis of the density", "program": "our DFT code", "known_error": "In our tests on over 100 crystals, our DFT code's and VASP's mean charges of an element differed by 0.01 e in the median, and by about 0.3 e at most, in perchlorates, where our DFT code's match a calculation with all the electrons."}, "notes": ["A Bader charge is not an oxidation state: in a salt it's usually smaller, and in an alloy it also counts how the atoms share the space.", "Our own script averages the atoms' charges, and gives any maximum of the density on a bond between two like atoms of a non-metal or metalloid to those atoms.", "The values leave out spin–orbit coupling.", "The remaining notes are on the crystal's structure and ground state.", "r²SCAN+rVV10 puts Cu's and Ag's filled d levels too high, so such a compound's gap is typically 0.6 to 1.1 eV too narrow, and can close."], "values": {"mean_charges_e": {"K": 0.83, "Ag": 0.04, "Nb": 1.3, "Te": -0.75}, "mean_basin_volumes_Å3": {"K": 23.9, "Ag": 24.3, "Nb": 17.8, "Te": 48.8}}, "structure": {"origin_choice": 2, "cell": {"a": 6.331, "b": 14.253, "c": 25.254}, "sites": [["K", "16g", 0.125, 0.125, 0.4421], ["Ag", "8a", 0.125, 0.125, 0.125], ["Nb", "8b", 0.125, 0.125, 0.625], ["Te", "32h", 0.1036, 0.2657, 0.9361]], "relaxed_in": "r²SCAN+rVV10", "starting_structure": "a guess, made by putting other elements into another crystal's structure, and relaxing or resizing it with learned potentials"}, "ground_state": {"method": "r²SCAN+rVV10", "program": "our DFT code", "energy_above_hull_meV_per_atom": 7, "magnetic_order": "none"}, "run_times": {"this_property": ["Our DFT code, r²SCAN+rVV10 single point with Bader charges (16 atoms, 80 k-points): 20 s on 16 vCPUs (Intel Xeon)."]}}